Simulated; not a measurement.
{"property": "how strain changes a hop's barrier", "host": "bixbyite Y2O3", "formula": "Y2O3", "defect": "an interstitial Ar", "symbol": "Ar_i", "charges": [0], "method": "Plane-wave PAW DFT, as the runs below name it.", "no_result": "The saddle search stopped at step 4 on a point that it couldn't confirm as either a saddle or a minimum.", "run_times": ["r²SCAN relaxation and search for lower states of the perfect supercell, in the DFT code (160 atoms): 117 s on 16 vCPUs (AMD EPYC).", "r²SCAN relaxation and search for lower states, in the DFT code (161 atoms): 281 s on 16 vCPUs (AMD EPYC 9755).", "r²SCAN relaxations and searches for lower states under strain of the perfect supercell, in the DFT code, 4 runs (160 atoms): 215 to 550 s each on 16 vCPUs (AMD EPYC).", "r²SCAN relaxations and searches for lower states under strain, in the DFT code (161 atoms): 2,238 s on 16 vCPUs (Intel Xeon Platinum 8488C).", "r²SCAN saddle search and search for lower states, in the DFT code, 2 runs: 363 to 397 s each on 16 vCPUs (AMD EPYC 9755, Intel Xeon Platinum 8488C)."]}